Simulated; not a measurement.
{"formula": "SrGa2P2", "space_group": "P2_1/c", "property": "effective masses", "method": {"name": "r²SCAN without spin–orbit coupling or phonons, as the bare bands' conductivity masses, averaged over each edge's carriers at 300 K", "program": "The DFT code and BoltzTraP2 26.3.1", "known_error": "In our tests against HSE06 with spin–orbit coupling, r²SCAN's mean masses were 8% off for the electrons of 12 semiconductors and 13% off for the holes of nine, which were mostly too light."}, "notes": ["A carrier's mass is the harmonic mean over directions.", "The distance to the next band is the least at one k-point, among the states within 0.1 eV of the edge.", "Coordinates of k are in the reciprocal axes of the conventional cell.", "The remaining notes are on the crystal's structure and ground state.", "The gap in r²SCAN is typically 20 to 30% too narrow, by our tests."], "caution": "The crystal's structure or ground state is in some doubt; see the notes after the results.", "structure": {"cell": {"a": 7.178, "b": 9.555, "c": 7.274, "beta": 115.42}, "sites": [["Sr", "4e", 0.0742, 0.1086, 0.2752], ["Ga", "4e", 0.4341, 0.0129, 0.7612], ["Ga", "4e", 0.4412, 0.7123, 0.8675], ["P", "4e", 0.2302, 0.6759, 0.0443], ["P", "4e", 0.2834, 0.111, 0.9716]], "relaxed_in": "r²SCAN", "starting_structure": "a guess, made by putting other elements into another crystal's structure, and relaxing or resizing it with learned potentials"}, "values": {"electron_mass_mₑ": 0.49, "electron_masses_by_direction_mₑ": {"along c": 0.25, "along b": 0.91, "normal to the bc plane": 0.94}, "electron_density_of_states_mass_mₑ": 1.0, "effective_density_of_conduction_states_at_300_K_per_cm3": 2.5e+19, "conduction_bottom_at": "near k = (0.28, 0, −0.04)", "distance_to_the_next_conduction_band_eV": 0.02, "hole_mass_mₑ": 0.87, "hole_masses_by_direction_mₑ": {"at 12° from [10−1]": 0.77, "along b": 0.87, "at 11° from [101]": 0.98}, "hole_density_of_states_mass_mₑ": 2.0, "effective_density_of_valence_states_at_300_K_per_cm3": 7.2e+19, "valence_top_at": "near k = (0.18, 0.21, −0.23)", "distance_to_the_next_valence_band_eV": 0.07}, "ground_state": {"method": "r²SCAN", "program": "dft", "energy_above_hull_meV_per_atom": 35, "magnetic_order": "none"}, "notes_on_the_results": {"notes": ["The remaining notes are on the crystal's structure and ground state.", "The crystal lies 35 meV per atom above another structure of this formula, one built by analogy with a form of SrGa₂As₂, in space group P2/m."]}, "run_times": {"this_property": ["r²SCAN single point with band energies, 6 runs (20 atoms, 24 k-points): from 13 s (bands at 50 k-points) to 82 s (bands at 320 k-points) on 16 vCPUs (Intel Xeon), summing to 4.6 min.", "r²SCAN single point with band energies (20 atoms, 24 k-points, bands at 1 k-point): 25 s on 4 vCPUs (Intel Xeon).", "BoltzTraP2, band interpolation and Boltzmann transport (20 atoms, 8 bands, 787 irreducible k-points): 28 s on 4 vCPUs (AMD EPYC).", "Together these used 77 vCPU-minutes."]}}